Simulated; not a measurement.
{"material": "Pnma GdScO₃(001) on Pm-3m KZnF₃(110)", "family": "junctions of semiconductors and insulators", "design": {"substrate": "KZnF3", "film": "GdScO3", "fit": 1}, "method": "One abrupt interface between two stoichiometric slabs in vacuum, at 0 K, with the film strained to the substrate. Indices are on the axes of each space group's standard setting. Each crystal was relaxed beforehand in r²SCAN+rVV10 in VASP. The learned potential PET-MAD ranked its faces and endings, and with D3 chose the arrangement, and but for magnetic metals and some other magnets set the film's thinning and inner displacements and each slab's far face, which DFT holds as they are. r²SCAN+rVV10 in our DFT code (PAW, 480 eV, dipole correction) relaxed up to 6 Å on each side of the interface, and the same atoms of each slab alone, for up to three pairs of endings. The values are those of the pair with the highest work of separation less the cost of its two cuts, which is the potential's less what the bare slabs gain in DFT. Band edges are those of the unstrained bulk crystals in HSE06, plus any spin–orbit shift from r²SCAN in VASP, lined up by the atoms' potentials in each slab's middle, and followed to the interface along any field there.", "check_against_measurements": {"summary": "The valence offsets were compared with published measurements on 103 pairs, whatever face was measured, and the conduction offsets on 40, many of them derived from measured gaps. They were 0.91 and 0.93 eV off (root mean square). Half of the valence offsets were within 0.38 eV, but 19 missed by over 1 eV, and the worst by 3.9 eV. Sorted afterwards, those with a face that is said to be made neutral by a partly filled plane, or with a warning of a field, did no better than predicting no change, and those with a gap of over 6 eV were about 1.2 eV off. The work and the dipole are unchecked. About a fifth of the library was added after this comparison: most of its magnets, ordered alloys and semimetals, every crystal of over 24 atoms, and those with Pr, Nd or a noble gas.", "properties": {"valence offset": {"bar": "missed, with a mean error in a change of 0.92 eV, against a bar of 0.35 and 1.76 for predicting no change", "least_change_taken_as_resolved": "0.95 eV"}, "conduction offset": {"bar": "missed, with a mean error in a change of 0.70 eV, against a bar of 0.35 and 1.42 for predicting no change", "least_change_taken_as_resolved": "0.95 eV"}}}, "known_limit": "Where our DFT code holds a lanthanide's 4f shell in the core, it uses pslibrary's PAW files with an added f projector. That projector was set by agreement with VASP, so a repeat in VASP isn't wholly independent.", "warnings": ["The 4f electrons of Gd are held in the core, as for a trivalent atom, by pslibrary's PAW files with an added f projector that was set by agreement with VASP.", "Nothing tests how far the two crystals would react in time, or whether this interface could be grown. Other faces, endings or oxygen contents can give very different values."], "caution": "Some of these results are doubtful; see the notes after them.", "substrate": {"formula": "KZnF3", "space_group": "Pm-3m", "lattice_lengths_A": [4.034, 4.034, 4.034], "face": "(110)", "cells_in_the_ending": 1, "outer_planes_before_relaxing": "F, KZnF at 1.4 Å, F₂ at 2.9 Å (the cut goes through a plane of F₂, and leaves it partly filled, with F)", "on_the_relaxed_bare_face": "each element's outermost atom lies at a depth of 0.0 Å for F, 1.0 Å for K and 1.2 Å for Zn", "hse06_gap_eV": 6.38, "r2scan_rvv10_gap_without_spin_orbit_coupling_eV": 4.61, "spin_orbit_coupling_included": true, "bare_ionisation_energy_eV": 9.14, "bare_electron_affinity_eV": 2.77}, "film": {"formula": "GdScO3", "space_group": "Pnma", "lattice_lengths_A": [5.74, 7.91, 5.451], "face": "(001)", "cells_in_the_ending": 1, "outer_planes_before_relaxing": "O₂, O at 0.4 Å, Gd₂Sc₂ at 1.0 Å, O at 1.7 Å", "on_the_relaxed_bare_face": "each element's outermost atom lies at a depth of 0.0 Å for O, 0.7 Å for Gd and 0.8 Å for Sc", "note": "The lattice lengths are the unstrained crystal's, and the bare levels the strained film's.", "hse06_gap_eV": 6.28, "r2scan_rvv10_gap_without_spin_orbit_coupling_eV": 5.03, "spin_orbit_coupling_included": true, "bare_ionisation_energy_eV": 6.66, "bare_electron_affinity_eV": 0.38}, "fit": "1 cell of GdScO₃(001) on 2 of KZnF₃(110), with [100] along [1-10], in 46.0 Å² and 140 atoms; the film is strained by +2.0% and −0.6% in the plane and −0.4% along its normal", "values": {"valence_offset_eV": 2.1, "conduction_offset_eV": 2.0, "work_of_separation_J_per_m2": 2.25, "shortest_distance_across_A": 1.93, "interface_dipole_eV": -0.38, "alignment": "staggered (type II), with the lower conduction edge in KZnF₃ and the higher valence edge in GdScO₃"}, "standard_errors": {}, "definitions": {"valence_offset_eV": "The film's valence edge less the substrate's.", "conduction_offset_eV": "The film's conduction edge less the substrate's.", "work_of_separation_J_per_m2": "The energy to part the interface into two relaxed slabs, with the film still strained.", "shortest_distance_across_A": "The shortest distance between an atom of the substrate and one of the film.", "interface_dipole_eV": "How far joining raises the film's levels against the substrate's, from where a common vacuum level puts them."}, "search": ["the learned potential PET-MAD, with D3's dispersion, relaxed 32 placings, and has a work of separation of 2.35 J/m² for this one", "KZnF₃ ends, before relaxing and in one cell of its face, in F, KZnF at 1.4 Å, F₂ at 2.9 Å (the cut goes through a plane of F₂, and leaves it partly filled, with F)", "GdScO₃ ends, before relaxing and in one cell of its face, in O₂, O at 0.4 Å, Gd₂Sc₂ at 1.0 Å, O at 1.7 Å", "the potential has no spin, and was given Y in place of Gd"], "other_endings": [], "bonding": "shortest distance across 1.93 Å (O–Zn, the film's atom first); contacts within 1.17 times their covalent radii and 0.7 Å of both atoms' shortest: O–Zn 4.3 per nm² at 1.93 Å, Sc–F 4.3 per nm² at 2.10 Å, Gd–F 6.5 per nm² at 2.40–2.51 Å, O–K 2.2 per nm² at 2.56 Å", "structure": {"cell_A": [[0.0, 5.706, 0.0], [-8.069, 0.0, 0.0], [0.0, 0.0, 51.2]], "symbols": "F K Zn F F F K Zn F F F K Zn F F F K Zn F F F K Zn F F F K Zn F F F K Zn F F F K Zn F F F K Zn F F F K Zn F F F K Zn F F F K Zn F F F K Zn F F F K Zn F F O O O Gd Sc Sc Gd O O O O O O Gd Sc Sc Gd O O O O O O Gd Sc Sc Gd O O O O O O Gd Sc Sc Gd O O O O O O Gd Sc Sc Gd O O O O O O Gd Sc Sc Gd O O O O O O Gd Sc Sc Gd O O O", "substrate_atoms": 70, "positions_from_the_learned_potential_A": [[-2.02, 4.29, 6.62], [-4.04, 5.52, 7.69], [-2.02, 2.87, 7.83], [-4.04, 2.56, 7.77], [-2.02, 1.28, 9.03], [-2.02, 4.13, 9.38], [-4.03, 2.81, 10.65], [-2.02, 5.7, 10.62], [-4.03, 0.02, 10.62], [-2.02, 4.28, 12.05], [-2.02, 1.43, 12.05], [-4.03, 0.0, 13.48], [-2.02, 2.85, 13.48], [-4.03, 2.85, 13.48], [-2.02, 1.43, 14.91], [-2.02, 4.28, 14.91], [-4.03, 2.85, 16.33], [-2.02, 0.0, 16.33], [-4.03, 0.0, 16.33], [-2.02, 4.28, 17.76], [-2.02, 1.43, 17.76], [-4.03, 0.0, 19.19], [-2.02, 2.85, 19.19], [-4.03, 2.85, 19.19], [-2.02, 1.43, 20.61], [-2.02, 4.28, 20.61], [-4.03, 2.85, 21.94], [-2.04, 0.0, 22.02], [-4.03, 5.68, 21.97], [-2.15, 4.26, 23.51], [-2.15, 1.47, 23.46], [-4.03, 0.01, 24.69], [-1.98, 2.83, 24.96], [-4.04, 2.58, 25.43], [-1.52, 1.03, 26.12], [-6.05, 4.29, 6.62], [-0.0, 5.52, 7.69], [-6.05, 2.87, 7.83], [-0.0, 2.56, 7.77], [-6.05, 1.28, 9.03], [-6.05, 4.13, 9.38], [-0.0, 2.81, 10.65], [-6.05, 5.7, 10.62], [-8.07, 0.02, 10.62], [-6.05, 4.28, 12.05], [-6.05, 1.43, 12.05], [0.0, 0.0, 13.48], [-6.05, 2.85, 13.48], [0.0, 2.85, 13.48], [-6.05, 1.43, 14.91], [-6.05, 4.28, 14.91], [0.0, 2.85, 16.33], [-6.05, 0.0, 16.33], [0.0, 0.0, 16.33], [-6.05, 4.28, 17.76], [-6.05, 1.43, 17.76], [0.0, 0.0, 19.19], [-6.05, 2.85, 19.19], [0.0, 2.85, 19.19], [-6.05, 1.43, 20.61], [-6.05, 4.28, 20.61], [-8.07, 2.81, 21.95], [-6.03, 0.0, 22.02], [-0.0, 5.68, 22.05], [-5.92, 4.27, 23.51], [-5.92, 1.47, 23.46], [-0.0, 5.44, 24.61], [-6.09, 2.83, 24.96], [-0.0, 2.72, 24.61], [-6.54, 1.03, 26.12], [-2.23, 1.88, 44.58], [-5.87, 1.89, 44.58], [-0.02, 0.14, 44.32], [-4.05, 2.86, 43.88], [-6.12, 0.03, 43.82], [-1.99, 0.02, 43.82], [-0.01, 2.38, 43.77], [-4.06, 5.15, 43.52], [-1.46, 3.87, 42.75], [-6.65, 3.88, 42.74], [-1.56, 0.91, 42.08], [-6.58, 0.93, 42.1], [-4.05, 2.32, 41.81], [-0.03, 5.16, 41.31], [-6.09, 2.7, 41.13], [-2.02, 2.7, 41.13], [-4.05, 0.18, 41.01], [-0.02, 3.0, 40.43], [-2.63, 4.4, 40.09], [-5.46, 4.38, 40.07], [-2.6, 1.56, 39.49], [-5.51, 1.51, 39.52], [-0.03, 0.13, 39.13], [-4.05, 3.0, 38.57], [-6.06, 5.51, 38.45], [-2.03, 5.51, 38.45], [-0.01, 2.32, 38.33], [-4.03, 5.19, 37.76], [-1.46, 3.75, 37.41], [-6.62, 3.81, 37.38], [-1.47, 0.9, 36.77], [-6.62, 0.96, 36.8], [-4.03, 2.34, 36.42], [-0.01, 5.17, 35.85], [-6.06, 2.66, 35.73], [-2.03, 2.66, 35.73], [-4.04, 0.15, 35.61], [-0.03, 2.98, 35.04], [-2.6, 4.42, 34.69], [-5.51, 4.36, 34.66], [-2.6, 1.56, 34.06], [-5.51, 1.51, 34.09], [-0.03, 0.13, 33.7], [-4.05, 3.0, 33.14], [-6.06, 5.51, 33.02], [-2.03, 5.51, 33.02], [-0.01, 2.32, 32.89], [-4.03, 5.19, 32.33], [-1.46, 3.75, 31.97], [-6.62, 3.81, 31.95], [-1.44, 0.93, 31.38], [-6.65, 0.95, 31.4], [-4.04, 2.32, 31.04], [-0.01, 5.15, 30.44], [-6.06, 2.65, 30.33], [-2.02, 2.64, 30.32], [-4.03, 0.17, 30.16], [-0.0, 2.98, 29.59], [-2.52, 4.41, 29.37], [-5.54, 4.41, 29.36], [-2.6, 1.54, 28.69], [-5.48, 1.53, 28.7], [-8.07, 0.14, 28.28], [-4.04, 3.03, 27.72], [-6.03, 5.46, 27.69], [-2.04, 5.45, 27.69], [-0.0, 2.38, 27.48], [-4.03, 5.22, 27.22], [-1.72, 3.66, 26.7], [-6.35, 3.66, 26.7]], "relaxed_positions_A": [[-2.02, 4.29, 6.62], [-4.04, 5.52, 7.69], [-2.02, 2.87, 7.83], [-4.04, 2.56, 7.77], [-2.02, 1.28, 9.03], [-2.02, 4.13, 9.38], [-4.03, 2.81, 10.65], [-2.02, 5.7, 10.62], [-4.03, 0.02, 10.62], [-2.02, 4.28, 12.05], [-2.02, 1.43, 12.05], [-4.03, 0.0, 13.48], [-2.02, 2.85, 13.48], [-4.03, 2.85, 13.48], [-2.02, 1.43, 14.91], [-2.02, 4.28, 14.91], [-4.03, 2.85, 16.33], [-2.02, 0.0, 16.33], [-4.03, 0.0, 16.33], [-2.02, 4.28, 17.76], [-2.02, 1.43, 17.76], [-4.03, 0.0, 19.19], [-2.02, 2.85, 19.19], [-4.03, 2.85, 19.19], [-2.02, 1.43, 20.61], [-2.02, 4.28, 20.61], [-4.03, 2.85, 21.99], [-2.04, 0.0, 22.05], [-4.03, 5.68, 21.93], [-2.14, 4.27, 23.5], [-2.17, 1.47, 23.43], [-4.04, 0.01, 24.71], [-1.98, 2.81, 24.98], [-4.04, 2.61, 25.38], [-1.55, 1.05, 26.09], [-6.05, 4.29, 6.62], [-0.0, 5.52, 7.69], [-6.05, 2.87, 7.83], [-0.0, 2.56, 7.77], [-6.05, 1.28, 9.03], [-6.05, 4.13, 9.38], [-0.0, 2.81, 10.65], [-6.05, 5.7, 10.62], [-8.07, 0.02, 10.62], [-6.05, 4.28, 12.05], [-6.05, 1.43, 12.05], [0.0, 0.0, 13.48], [-6.05, 2.85, 13.48], [0.0, 2.85, 13.48], [-6.05, 1.43, 14.91], [-6.05, 4.28, 14.91], [0.0, 2.85, 16.33], [-6.05, 0.0, 16.33], [0.0, 0.0, 16.33], [-6.05, 4.28, 17.76], [-6.05, 1.43, 17.76], [0.0, 0.0, 19.19], [-6.05, 2.85, 19.19], [0.0, 2.85, 19.19], [-6.05, 1.43, 20.61], [-6.05, 4.28, 20.61], [-8.07, 2.82, 21.98], [-6.03, 0.0, 22.05], [-0.0, 5.69, 22.05], [-5.93, 4.27, 23.5], [-5.9, 1.47, 23.43], [-0.0, 5.41, 24.66], [-6.1, 2.81, 24.98], [-0.0, 2.72, 24.56], [-6.52, 1.05, 26.09], [-2.23, 1.91, 44.64], [-5.87, 1.91, 44.64], [-0.02, 0.16, 44.37], [-4.05, 2.88, 43.94], [-6.12, 0.05, 43.87], [-1.98, 0.05, 43.87], [-0.01, 2.4, 43.83], [-4.05, 5.17, 43.57], [-1.46, 3.89, 42.8], [-6.64, 3.9, 42.8], [-1.56, 0.93, 42.13], [-6.58, 0.95, 42.15], [-4.05, 2.34, 41.86], [-0.03, 5.18, 41.36], [-6.09, 2.72, 41.19], [-2.01, 2.72, 41.19], [-4.05, 0.2, 41.06], [-0.01, 3.02, 40.49], [-2.63, 4.42, 40.14], [-5.45, 4.4, 40.13], [-2.6, 1.59, 39.54], [-5.51, 1.53, 39.57], [-0.03, 0.15, 39.19], [-4.04, 3.03, 38.62], [-6.06, 5.53, 38.5], [-2.02, 5.53, 38.5], [-0.01, 2.34, 38.38], [-4.03, 5.21, 37.81], [-1.46, 3.77, 37.46], [-6.62, 3.83, 37.43], [-1.46, 0.92, 36.83], [-6.62, 0.98, 36.85], [-4.03, 2.36, 36.47], [-0.01, 5.19, 35.9], [-6.06, 2.68, 35.78], [-2.03, 2.68, 35.78], [-4.04, 0.17, 35.66], [-0.03, 3.0, 35.1], [-2.59, 4.44, 34.74], [-5.51, 4.39, 34.71], [-2.6, 1.59, 34.11], [-5.51, 1.53, 34.14], [-0.03, 0.15, 33.76], [-4.04, 3.03, 33.19], [-6.06, 5.53, 33.07], [-2.02, 5.53, 33.07], [-0.01, 2.34, 32.95], [-4.03, 5.21, 32.38], [-1.46, 3.77, 32.03], [-6.62, 3.83, 32.0], [-1.48, 0.94, 31.41], [-6.61, 0.96, 31.43], [-4.04, 2.38, 31.02], [-0.0, 5.18, 30.47], [-6.05, 2.67, 30.37], [-2.02, 2.66, 30.37], [-4.03, 0.18, 30.21], [-0.0, 2.97, 29.66], [-2.5, 4.42, 29.37], [-5.56, 4.42, 29.36], [-2.56, 1.55, 28.71], [-5.52, 1.56, 28.71], [-8.07, 0.13, 28.26], [-4.04, 3.05, 27.74], [-6.03, 5.48, 27.69], [-2.04, 5.48, 27.69], [-0.0, 2.4, 27.53], [-4.03, 5.28, 27.23], [-1.72, 3.68, 26.68], [-6.35, 3.68, 26.68]], "largest_force_eV_per_A": 0.013}, "notes_on_the_results": {"warnings": ["KZnF₃'s bare levels, and so the dipole, are those of its partly filled plane, and may be far from a real surface's. So may the line-up, where the crystals hardly bond.", "The joined cell has rearranged, moving an atom of F in KZnF₃ by 2.5 Å, and another search could end elsewhere."]}, "run_times": ["structure search with the learned potential PET-MAD and D3 (140 atoms): 359 s on 16 vCPUs (AMD EPYC).", "r²SCAN+rVV10 potentials and edges of a bulk crystal in our DFT code (5 atoms): 6 s on 16 vCPUs (AMD EPYC).", "HSE06 band edges of a bulk crystal in our DFT code (5 atoms): 7 s on 16 vCPUs (AMD EPYC).", "r²SCAN+rVV10 potentials and edges of a bulk crystal in our DFT code (20 atoms): 10 s on 16 vCPUs (AMD EPYC).", "HSE06 band edges of a bulk crystal in our DFT code (20 atoms): 62 s on 60 vCPUs (AMD EPYC).", "r²SCAN+rVV10 relaxation of a slab in our DFT code, 2 runs (70 to 140 atoms): 415 to 1,283 s each on 16 vCPUs (AMD EPYC).", "r²SCAN+rVV10 single point of a slab in our DFT code, 2 runs (70 to 140 atoms): 124 to 405 s each on 16 vCPUs (AMD EPYC).", "r²SCAN+rVV10 relaxation of a slab in our DFT code (70 atoms): 60 s on 16 vCPUs (AMD EPYC).", "r²SCAN+rVV10 single point of a slab in our DFT code (70 atoms): 37 s on 16 vCPUs (AMD EPYC)."]}